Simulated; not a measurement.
{"series": "Paramagnetic pairs with Sc on a site of Hf in polar orthorhombic HfO₂, at the charge +2", "what_changes": "its partner (a small v is a vacancy)", "about": "These values are gathered from the members' own records, and the series may have further members that aren't given here. A pair of members is compared in the methods that have both. The methods disagree on it if two put it in opposite orders, each by more than any stated margin, and it's otherwise too close to tell if one is within that margin. Signs are counted likewise. A percentage is null where the mean size is within the margin. Agreement between methods doesn't show that they're right.", "quantities": [{"quantity": "the principal hyperfine coupling of ¹⁷⁷Hf, for the shell and along the axis where it's largest in HSE06, in MHz", "methods_and_checks": ["These are calculated by DFT in VASP, in HSE06, a dielectric-dependent PBE0, r²SCAN and PBEsol, all at HSE06's static structure, with no spin–orbit coupling. Even in the hybrids, a small isotropic part can be off by tens of per cent or more for that reason, as each record's tests on radicals show. Each cell has one k-point. For the same spin density a coupling goes as 1/S. Against measured couplings, HSE06's median error in size was 7% for nuclei other than transition-metal guests' own, which passed our check, and 39% for those, which missed it: d³ and d⁵ ions were too small, and the d⁷ and d⁸ ions of Co, Ni and Cu too large."], "members": [{"member": "C_O, S = 1/2", "note": "on site 1 of O's 2 kinds (3 Hf at a mean 2.10 Å in the crystal); its own record has a further note", "HSE06": 39.1, "DD-PBE0": 39.7, "r²SCAN": 39.6, "PBEsol": 43.7}, {"member": "v_O, S = 1/2", "note": "on site 1 of O's 2 kinds (3 Hf at a mean 2.10 Å in the crystal); its own record has a further note", "HSE06": -21.4, "DD-PBE0": -20.6, "r²SCAN": -20.6, "PBEsol": -15.5}], "agreement": {"margin": 1.0, "all methods": {"on_each_member's_sign": {"agree": 2, "disagree": 0}, "on_each_pair's_order": {"agree": 1, "disagree": 0}}, "DD-PBE0 against HSE06": {"on_each_member's_sign": {"agree": 2, "disagree": 0}, "on_each_pair's_order": {"agree": 1, "disagree": 0}, "mean_difference": 0.7, "mean_absolute_difference_as_percent_of_the_mean_size": 2.3, "mean_absolute_difference_in_changes_between_members_as_percent_of_their_mean_size": 0.3}, "r²SCAN against HSE06": {"on_each_member's_sign": {"agree": 2, "disagree": 0}, "on_each_pair's_order": {"agree": 1, "disagree": 0}, "mean_difference": 0.65, "mean_absolute_difference_as_percent_of_the_mean_size": 2.1, "mean_absolute_difference_in_changes_between_members_as_percent_of_their_mean_size": 0.5}, "PBEsol against HSE06": {"on_each_member's_sign": {"agree": 2, "disagree": 0}, "on_each_pair's_order": {"agree": 1, "disagree": 0}, "mean_difference": 5.25, "mean_absolute_difference_as_percent_of_the_mean_size": 17.4, "mean_absolute_difference_in_changes_between_members_as_percent_of_their_mean_size": 2.1}}}, {"quantity": "the principal hyperfine coupling of ¹⁷O, for the shell and along the axis where it's largest in HSE06, in MHz", "methods_and_checks": ["These are calculated by DFT in VASP, in HSE06, a dielectric-dependent PBE0, r²SCAN and PBEsol, all at HSE06's static structure, with no spin–orbit coupling. Even in the hybrids, a small isotropic part can be off by tens of per cent or more for that reason, as each record's tests on radicals show. Each cell has one k-point. For the same spin density a coupling goes as 1/S. Against measured couplings, HSE06's median error in size was 7% for nuclei other than transition-metal guests' own, which passed our check, and 39% for those, which missed it: d³ and d⁵ ions were too small, and the d⁷ and d⁸ ions of Co, Ni and Cu too large."], "members": [{"member": "C_O, S = 1/2", "note": "on site 1 of O's 2 kinds (3 Hf at a mean 2.10 Å in the crystal); its own record has a further note", "HSE06": -47.2, "DD-PBE0": -46.1, "r²SCAN": -53.4, "PBEsol": -38.1}, {"member": "v_O, S = 1/2", "note": "on site 1 of O's 2 kinds (3 Hf at a mean 2.10 Å in the crystal); its own record has a further note", "HSE06": -291.0, "DD-PBE0": -281.0, "r²SCAN": -304.0, "PBEsol": -184.0}], "agreement": {"margin": 1.0, "all methods": {"on_each_member's_sign": {"agree": 2, "disagree": 0}, "on_each_pair's_order": {"agree": 1, "disagree": 0}}, "DD-PBE0 against HSE06": {"on_each_member's_sign": {"agree": 2, "disagree": 0}, "on_each_pair's_order": {"agree": 1, "disagree": 0}, "mean_difference": 5.55, "mean_absolute_difference_as_percent_of_the_mean_size": 3.3, "mean_absolute_difference_in_changes_between_members_as_percent_of_their_mean_size": 3.7}, "r²SCAN against HSE06": {"on_each_member's_sign": {"agree": 2, "disagree": 0}, "on_each_pair's_order": {"agree": 1, "disagree": 0}, "mean_difference": -9.6, "mean_absolute_difference_as_percent_of_the_mean_size": 5.7, "mean_absolute_difference_in_changes_between_members_as_percent_of_their_mean_size": 2.8}, "PBEsol against HSE06": {"on_each_member's_sign": {"agree": 2, "disagree": 0}, "on_each_pair's_order": {"agree": 1, "disagree": 0}, "mean_difference": 58.0, "mean_absolute_difference_as_percent_of_the_mean_size": 34.3, "mean_absolute_difference_in_changes_between_members_as_percent_of_their_mean_size": 40.2}}}]}